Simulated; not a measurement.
{"material": "P6/mmm TaB₂(10-11) on P6₃/mmc Li₃P(10-10)", "family": "metals on semiconductors and insulators", "design": {"substrate": "Li3P", "film": "TaB2", "fit": 1}, "method": "One abrupt interface between two stoichiometric slabs in vacuum, at 0 K, with the film strained to the substrate. Each crystal was relaxed beforehand in r²SCAN+rVV10 in VASP. The learned potential PET-MAD ranked its faces and endings, and with D3 chose the arrangement, and but for a ferromagnet set the film's thinning and inner displacements and each slab's far face, which DFT holds as they are. r²SCAN+rVV10 in our DFT code (PAW, 480 eV, dipole correction) relaxed up to 6 Å on each side of the interface, and the same atoms of each slab alone, for up to three pairs of endings. The values are those of the pair with the highest work of separation less what its two cuts cost in the potential. Band edges are those of the unstrained bulk crystals in HSE06, plus any spin–orbit shift from r²SCAN in VASP, lined up by the atoms' potentials in each slab's middle, and followed to the interface along any field there.", "check_against_measurements": {"summary": "The barriers were compared with published measurements on 249 pairs, whatever face was measured and with a pair's two barriers related by its measured gap, and were 0.45 eV off for electrons and 0.53 for holes (root mean square), with the largest misses on wide gaps. Their differences between two substrates under one metal beat predicting none, though for electrons only narrowly without the gaps of over 5 eV, but those between two metals on one substrate didn't: they were 0.44 eV off against 0.38, though 70% of those measured at 0.2 eV or more had the right sign. The works were compared with those of 62 pairs, mostly from liquid drops on ceramics or glass and then raised by 28% (the median by which the solid metals' calculated surface energies exceed their liquids' measured surface tensions), and were 0.76 J/m² too high on average, most of all on nitrides, SiC and diamond, and their differences were worse than predicting none (1.04 against 0.54 J/m²). The dipole is unchecked. Where two metals' barriers were calculated to differ by 0.65 eV or more, the measured difference was typically a third of that, so a ranking of metals is the calculation's, and may not hold in real contacts. The 25 electron barriers that were calculated at 0.6 eV or less, with 1.5 eV or more for holes, were 0.5 eV too low on average. About a fifth of the library was added after this comparison: most of its magnets, ordered alloys and semimetals, every crystal of over 24 atoms, and those with Pr, Nd or a noble gas. Eleven electron barriers with those metals, seven of them Cr's, were then 0.77 eV off, or 0.43 without Cr on BN, which was 2.2 eV too low. Three more were stopped unfinished.", "properties": {"electron barrier": {"bar": "missed, with an error in a change of substrate of 0.63 eV, against a bar of 0.40 and 1.31 for predicting no change", "least_change_taken_as_resolved": "0.65 eV"}, "hole barrier": {"bar": "missed, with an error in a change of substrate of 0.80 eV, against a bar of 0.40 and 1.71 for predicting no change", "least_change_taken_as_resolved": "0.8 eV"}}, "failed": {"a barrier's change between two metals on one substrate": "an error of 0.44 eV, against a bar of 0.40 and 0.38 for predicting no change", "work of separation": "an error in a change of 1.04 J/m², against a bar of 0.45 and 0.54 for predicting no change"}}, "warnings": ["Nothing tests whether the two crystals would react, or whether this interface could be grown. Other faces, endings or oxygen contents can give very different values."], "caution": "Some of these results are doubtful; see the notes after them.", "substrate": {"formula": "Li3P", "space_group": "P6_3/mmc", "lattice_lengths_A": [4.221, 4.221, 7.534], "face": "(10-10)", "cells_in_the_ending": 1, "outer_planes_before_relaxing": "Li, Li₂P at 1.2 Å, Li₂P at 2.4 Å", "hse06_gap_eV": 1.28, "spin_orbit_coupling_included": false, "bare_ionisation_energy_eV": 3.39, "bare_electron_affinity_eV": 2.1}, "film": {"formula": "TaB2", "space_group": "P6/mmm", "lattice_lengths_A": [3.082, 3.082, 3.31], "face": "(10-11)", "cells_in_the_ending": 1, "outer_planes_before_relaxing": "B, Ta at 0.3 Å, B at 0.7 Å, B at 2.1 Å", "bare_work_function_eV": 4.47}, "fit": "5 cells of TaB₂(10-11) on 2 of Li₃P(10-10), with [10-1-2] along [1-210], in 63.6 Å² and 202 atoms; the film is strained by −0.7% and −2.2% in the plane and +0.8% along its normal", "values": {"electron_barrier_eV": 0.44, "hole_barrier_eV": 0.84, "work_of_separation_J_per_m2": 1.22, "shortest_distance_across_A": 1.99, "interface_dipole_eV": 1.93}, "standard_errors": {}, "definitions": {"electron_barrier_eV": "The substrate's conduction edge less the Fermi level.", "hole_barrier_eV": "The Fermi level less the substrate's valence edge.", "work_of_separation_J_per_m2": "The energy to part the interface into two relaxed slabs, with the film still strained.", "shortest_distance_across_A": "The shortest distance between an atom of the substrate and one of the film.", "interface_dipole_eV": "How far joining raises the film's levels against the substrate's, from where a common vacuum level puts them."}, "search": ["the learned potential PET-MAD, with D3's dispersion, relaxed 32 placings, and has a work of separation of 1.76 J/m² for this one", "Li₃P ends, before relaxing and in one cell of its face, in Li, Li₂P at 1.2 Å, Li₂P at 2.4 Å", "TaB₂ ends, before relaxing and in one cell of its face, in B, Ta at 0.3 Å, B at 0.7 Å, B at 2.1 Å"], "other_endings": [], "bonding": "shortest distance across 1.99 Å (B–P, the film's atom first); contacts within 1.17 times their covalent radii and 0.7 Å of both atoms' shortest: B–P 1.6 per nm² at 1.99 Å, B–Li 17.3 per nm² at 2.15–2.42 Å, Ta–P 3.1 per nm² at 2.69–2.80 Å, Ta–Li 12.6 per nm² at 2.88–3.45 Å", "structure": {"cell_A": [[-8.442, 0.0, 0.0], [-4.221, -7.534, 0.0], [0.0, 0.0, 51.2]], "symbols": "Li Li Li P Li Li P Li Li Li Li P Li Li P Li Li Li Li P Li Li P Li Li Li Li P Li Li P Li Li Li Li P Li Li P Li Li Li Li P Li Li P Li Li Li Li P Li Li P Li Li Li Li P Li Li P Li Li Li Li P Li Li P Li Li Li Li P Li Li P Li Li Li Li P Li Li P Li Li Li Li P Li Li P Li Li Li Li P Li Li P Li Li Li Li P Li Li P Li B Ta B B Ta B B Ta B B Ta B B Ta B B Ta B B Ta B B Ta B B Ta B B Ta B B Ta B B Ta B B Ta B B Ta B B Ta B B Ta B B Ta B B Ta B B Ta B B Ta B B Ta B B Ta B B Ta B B Ta B B Ta B B Ta B B Ta B B Ta B B Ta B B Ta B", "substrate_atoms": 112, "positions_from_the_learned_potential_A": [[-6.33, -1.88, 6.72], [-4.22, -4.33, 7.99], [-4.22, -6.98, 7.99], [-4.22, -1.89, 7.94], [-6.33, -3.13, 9.13], [-6.33, -0.64, 9.13], [-6.33, -5.65, 9.0], [-8.44, -1.89, 10.35], [-8.44, -5.66, 10.3], [-6.33, -4.4, 11.54], [-6.33, -6.9, 11.54], [-6.33, -1.88, 11.56], [-8.44, -3.13, 12.75], [-8.44, -0.63, 12.75], [-8.44, -5.65, 12.75], [-6.33, -1.88, 13.97], [-6.33, -5.65, 13.97], [-4.22, -4.4, 15.19], [-4.22, -6.9, 15.19], [-4.22, -1.88, 15.19], [-6.33, -3.13, 16.4], [-6.33, -0.63, 16.4], [-6.33, -5.65, 16.4], [-8.44, -1.88, 17.62], [-8.44, -5.65, 17.62], [-6.33, -4.4, 18.84], [-6.33, -6.9, 18.84], [-6.33, -1.88, 18.84], [-8.44, -3.13, 20.06], [-8.44, -0.63, 20.06], [-8.44, -5.65, 20.06], [-6.33, -1.88, 21.28], [-6.33, -5.65, 21.28], [-4.22, -4.4, 22.5], [-4.22, -6.9, 22.5], [-4.22, -1.88, 22.5], [-6.33, -3.13, 23.72], [-6.33, -0.63, 23.72], [-6.33, -5.65, 23.72], [-8.44, -1.88, 24.93], [-8.44, -5.65, 24.93], [-6.33, -4.4, 26.15], [-6.33, -6.9, 26.15], [-6.33, -1.88, 26.15], [-8.5, -3.2, 27.5], [-8.35, -0.68, 27.32], [-8.52, -5.69, 27.3], [-6.29, -1.96, 28.6], [-6.56, -5.25, 28.56], [-4.62, -4.22, 29.65], [-4.79, -7.04, 29.51], [-4.16, -1.76, 29.76], [-4.49, -2.76, 31.83], [-6.25, -0.96, 30.99], [-6.33, -5.73, 30.94], [-8.01, -7.46, 31.7], [-2.1, -1.88, 6.72], [-8.44, -4.33, 7.99], [-8.44, -6.98, 7.99], [-8.44, -1.89, 7.94], [-2.11, -3.13, 9.13], [-2.11, -0.64, 9.13], [-10.55, -5.65, 9.0], [-4.22, -1.89, 10.35], [-4.22, -5.66, 10.3], [-10.55, -4.4, 11.54], [-10.55, -6.9, 11.54], [-2.11, -1.88, 11.56], [-4.22, -3.13, 12.75], [-4.22, -0.63, 12.75], [-4.22, -5.65, 12.75], [-2.11, -1.88, 13.97], [-10.55, -5.65, 13.97], [-8.44, -4.4, 15.19], [-8.44, -6.9, 15.19], [-8.44, -1.88, 15.19], [-2.11, -3.13, 16.4], [-2.11, -0.63, 16.4], [-10.55, -5.65, 16.4], [-4.22, -1.88, 17.62], [-4.22, -5.65, 17.62], [-10.55, -4.4, 18.84], [-10.55, -6.9, 18.84], [-2.11, -1.88, 18.84], [-4.22, -3.13, 20.06], [-4.22, -0.63, 20.06], [-4.22, -5.65, 20.06], [-2.11, -1.88, 21.28], [-10.55, -5.65, 21.28], [-8.44, -4.4, 22.5], [-8.44, -6.9, 22.5], [-8.44, -1.88, 22.5], [-2.11, -3.13, 23.72], [-2.11, -0.63, 23.72], [-10.55, -5.65, 23.72], [-4.22, -1.88, 24.93], [-4.22, -5.65, 24.93], [-10.55, -4.4, 26.15], [-10.55, -6.9, 26.15], [-2.11, -1.88, 26.15], [-4.15, -3.08, 27.32], [-4.25, -0.65, 27.29], [-4.28, -5.6, 27.45], [-2.08, -1.74, 28.59], [-10.54, -5.53, 28.72], [-7.98, -3.94, 31.27], [-8.22, -6.77, 29.48], [-8.38, -1.88, 29.72], [-1.99, -2.76, 30.99], [-8.72, -1.04, 31.82], [-10.19, -5.74, 31.67], [-4.17, -5.74, 31.9], [-8.4, -2.7, 44.48], [-6.64, -4.21, 44.05], [-9.06, -4.21, 44.25], [-10.15, -4.21, 42.4], [-8.35, -2.7, 42.06], [-2.3, -2.7, 41.73], [-7.66, -4.21, 40.33], [-10.05, -4.21, 39.98], [-8.21, -2.7, 39.63], [-9.32, -2.7, 38.24], [-7.48, -4.21, 37.88], [-9.87, -4.21, 37.54], [-6.77, -2.71, 36.15], [-9.16, -2.71, 35.8], [-7.35, -4.22, 35.42], [-8.43, -4.2, 33.87], [-6.63, -2.68, 33.85], [-9.06, -2.7, 33.36], [-4.18, -4.21, 44.48], [-10.86, -5.71, 44.05], [-4.84, -5.71, 44.25], [-5.93, -5.71, 42.4], [-4.13, -4.21, 42.06], [-6.52, -4.21, 41.73], [-3.44, -5.71, 40.33], [-5.82, -5.72, 39.98], [-3.99, -4.21, 39.63], [-5.1, -4.21, 38.24], [-3.26, -5.71, 37.89], [-5.65, -5.71, 37.54], [-2.55, -4.21, 36.15], [-4.94, -4.21, 35.83], [-11.56, -5.71, 35.47], [-4.25, -5.71, 34.04], [-2.43, -4.21, 33.77], [-4.82, -4.2, 33.47], [-4.18, -7.22, 44.48], [-6.64, -1.19, 44.05], [-9.06, -1.19, 44.25], [-1.71, -1.19, 42.4], [-4.13, -7.22, 42.06], [-6.52, -7.22, 41.73], [-7.66, -1.19, 40.33], [-1.6, -1.2, 39.98], [-12.43, -7.22, 39.63], [-5.1, -7.22, 38.24], [-7.48, -1.19, 37.9], [-1.43, -1.2, 37.55], [-10.99, -7.22, 36.15], [-4.94, -7.22, 35.83], [-7.35, -1.2, 35.48], [-8.45, -1.2, 33.95], [-10.87, -7.21, 33.78], [-4.82, -7.22, 33.49], [-8.4, -5.72, 44.48], [-6.64, -7.22, 44.05], [-9.06, -7.22, 44.25], [-10.15, -7.22, 42.4], [-8.35, -5.72, 42.06], [-10.74, -5.71, 41.73], [-7.66, -7.22, 40.33], [-10.05, -7.22, 39.98], [-8.21, -5.72, 39.63], [-9.32, -5.71, 38.24], [-7.48, -7.22, 37.88], [-9.87, -7.22, 37.54], [-6.77, -5.71, 36.13], [-9.16, -5.71, 35.78], [-7.35, -7.2, 35.43], [-8.43, -7.22, 33.92], [-6.61, -5.71, 33.65], [-8.99, -5.72, 33.25], [-4.18, -1.19, 44.48], [-2.42, -2.7, 44.05], [-4.84, -2.7, 44.25], [-5.93, -2.7, 42.4], [-4.13, -1.2, 42.06], [-6.52, -1.19, 41.73], [-3.44, -2.7, 40.33], [-5.82, -2.7, 39.98], [-3.99, -1.19, 39.63], [-5.1, -1.19, 38.24], [-3.26, -2.7, 37.9], [-5.65, -2.7, 37.55], [-2.55, -1.19, 36.16], [-4.94, -1.19, 35.81], [-3.13, -2.7, 35.48], [-4.23, -2.69, 33.96], [-2.41, -1.22, 33.86], [-4.84, -1.19, 33.4]], "relaxed_positions_A": [[-6.33, -1.88, 6.72], [-4.22, -4.33, 7.99], [-4.22, -6.98, 7.99], [-4.22, -1.89, 7.94], [-6.33, -3.13, 9.13], [-6.33, -0.64, 9.13], [-6.33, -5.65, 9.0], [-8.44, -1.89, 10.35], [-8.44, -5.66, 10.3], [-6.33, -4.4, 11.54], [-6.33, -6.9, 11.54], [-6.33, -1.88, 11.56], [-8.44, -3.13, 12.75], [-8.44, -0.63, 12.75], [-8.44, -5.65, 12.75], [-6.33, -1.88, 13.97], [-6.33, -5.65, 13.97], [-4.22, -4.4, 15.19], [-4.22, -6.9, 15.19], [-4.22, -1.88, 15.19], [-6.33, -3.13, 16.4], [-6.33, -0.63, 16.4], [-6.33, -5.65, 16.4], [-8.44, -1.88, 17.62], [-8.44, -5.65, 17.62], [-6.33, -4.4, 18.84], [-6.33, -6.9, 18.84], [-6.33, -1.88, 18.84], [-8.44, -3.13, 20.06], [-8.44, -0.63, 20.06], [-8.44, -5.65, 20.06], [-6.33, -1.88, 21.28], [-6.33, -5.65, 21.28], [-4.22, -4.4, 22.5], [-4.22, -6.9, 22.5], [-4.22, -1.88, 22.5], [-6.33, -3.13, 23.72], [-6.33, -0.63, 23.72], [-6.33, -5.65, 23.72], [-8.44, -1.88, 24.93], [-8.44, -5.65, 24.93], [-6.33, -4.4, 26.15], [-6.33, -6.9, 26.15], [-6.33, -1.88, 26.15], [-8.53, -3.2, 27.51], [-8.35, -0.68, 27.32], [-8.54, -5.7, 27.29], [-6.3, -1.98, 28.57], [-6.59, -5.2, 28.59], [-4.63, -4.22, 29.68], [-4.82, -7.03, 29.53], [-4.17, -1.78, 29.72], [-4.47, -2.74, 31.87], [-6.26, -0.94, 30.95], [-6.32, -5.71, 30.96], [-7.94, -7.48, 31.71], [-2.1, -1.88, 6.72], [-8.44, -4.33, 7.99], [-8.44, -6.98, 7.99], [-8.44, -1.89, 7.94], [-2.11, -3.13, 9.13], [-2.11, -0.64, 9.13], [-10.55, -5.65, 9.0], [-4.22, -1.89, 10.35], [-4.22, -5.66, 10.3], [-10.55, -4.4, 11.54], [-10.55, -6.9, 11.54], [-2.11, -1.88, 11.56], [-4.22, -3.13, 12.75], [-4.22, -0.63, 12.75], [-4.22, -5.65, 12.75], [-2.11, -1.88, 13.97], [-10.55, -5.65, 13.97], [-8.44, -4.4, 15.19], [-8.44, -6.9, 15.19], [-8.44, -1.88, 15.19], [-2.11, -3.13, 16.4], [-2.11, -0.63, 16.4], [-10.55, -5.65, 16.4], [-4.22, -1.88, 17.62], [-4.22, -5.65, 17.62], [-10.55, -4.4, 18.84], [-10.55, -6.9, 18.84], [-2.11, -1.88, 18.84], [-4.22, -3.13, 20.06], [-4.22, -0.63, 20.06], [-4.22, -5.65, 20.06], [-2.11, -1.88, 21.28], [-10.55, -5.65, 21.28], [-8.44, -4.4, 22.5], [-8.44, -6.9, 22.5], [-8.44, -1.88, 22.5], [-2.11, -3.13, 23.72], [-2.11, -0.63, 23.72], [-10.55, -5.65, 23.72], [-4.22, -1.88, 24.93], [-4.22, -5.65, 24.93], [-10.55, -4.4, 26.15], [-10.55, -6.9, 26.15], [-2.11, -1.88, 26.15], [-4.14, -3.09, 27.33], [-4.27, -0.64, 27.29], [-4.29, -5.6, 27.46], [-2.09, -1.67, 28.57], [-10.55, -5.52, 28.73], [-7.92, -3.89, 31.2], [-8.22, -6.77, 29.5], [-8.39, -1.88, 29.68], [-2.0, -2.73, 30.95], [-8.73, -1.03, 31.83], [-10.16, -5.76, 31.7], [-4.15, -5.73, 31.94], [-8.38, -2.71, 44.55], [-6.62, -4.22, 44.13], [-9.04, -4.22, 44.33], [-10.13, -4.22, 42.47], [-8.33, -2.71, 42.13], [-2.27, -2.71, 41.8], [-7.63, -4.22, 40.4], [-10.02, -4.22, 40.06], [-8.19, -2.71, 39.71], [-9.3, -2.71, 38.31], [-7.46, -4.21, 37.97], [-9.84, -4.22, 37.6], [-6.77, -2.72, 36.21], [-9.15, -2.72, 35.87], [-7.35, -4.23, 35.49], [-8.42, -4.2, 33.9], [-6.62, -2.69, 33.91], [-9.05, -2.69, 33.42], [-4.16, -4.22, 44.55], [-10.84, -5.72, 44.13], [-4.82, -5.72, 44.33], [-5.91, -5.72, 42.47], [-4.11, -4.22, 42.13], [-6.5, -4.22, 41.8], [-3.41, -5.72, 40.4], [-5.8, -5.73, 40.06], [-3.97, -4.22, 39.71], [-5.08, -4.22, 38.31], [-3.25, -5.72, 37.96], [-5.63, -5.72, 37.6], [-2.54, -4.21, 36.21], [-4.94, -4.22, 35.89], [-11.55, -5.72, 35.53], [-4.25, -5.71, 34.09], [-2.41, -4.23, 33.84], [-4.82, -4.2, 33.52], [-4.16, -7.23, 44.55], [-6.62, -1.2, 44.13], [-9.04, -1.2, 44.33], [-1.69, -1.2, 42.47], [-4.11, -7.23, 42.13], [-6.5, -7.23, 41.8], [-7.63, -1.2, 40.4], [-1.58, -1.2, 40.06], [-12.41, -7.23, 39.71], [-5.08, -7.23, 38.31], [-7.46, -1.21, 37.97], [-1.41, -1.2, 37.6], [-10.98, -7.23, 36.21], [-4.93, -7.22, 35.9], [-7.34, -1.21, 35.54], [-8.45, -1.2, 33.99], [-10.86, -7.22, 33.84], [-4.82, -7.22, 33.54], [-8.38, -5.72, 44.55], [-6.62, -7.23, 44.13], [-9.04, -7.23, 44.33], [-10.13, -7.23, 42.47], [-8.33, -5.73, 42.13], [-10.72, -5.72, 41.8], [-7.63, -7.23, 40.4], [-10.02, -7.23, 40.06], [-8.19, -5.72, 39.71], [-9.3, -5.72, 38.31], [-7.46, -7.23, 37.97], [-9.85, -7.22, 37.59], [-6.77, -5.72, 36.2], [-9.14, -5.72, 35.86], [-7.34, -7.21, 35.49], [-8.42, -7.23, 33.97], [-6.62, -5.72, 33.74], [-8.99, -5.72, 33.3], [-4.16, -1.2, 44.55], [-2.4, -2.71, 44.13], [-4.82, -2.71, 44.33], [-5.91, -2.71, 42.47], [-4.11, -1.2, 42.13], [-6.5, -1.2, 41.8], [-3.41, -2.71, 40.4], [-5.8, -2.71, 40.06], [-3.97, -1.2, 39.71], [-5.08, -1.2, 38.31], [-3.25, -2.7, 37.98], [-5.63, -2.71, 37.6], [-2.54, -1.2, 36.2], [-4.94, -1.19, 35.88], [-3.12, -2.71, 35.54], [-4.23, -2.7, 34.02], [-2.39, -1.22, 33.92], [-4.82, -1.2, 33.46]], "largest_force_eV_per_A": 0.022}, "notes_on_the_results": {"known_limit": "An outer plane is only partly filled on Li₃P(10-10) (which keeps Li of a plane of Li₂). Such a face's bare levels may be far from a real surface's, and so may the line-up where the crystals hardly bond. Against measurements of liquid metals on crystals with a gap, this method's works of separation did worse than predicting no change. They are those of ideal, clean faces, and can be many times the measured ones, above all on diamond, SiC and nitrides.", "warnings": ["The interface has rearranged, moving an atom of Li in Li₃P by 2.1 Å. The work includes that, and another search could end elsewhere."]}, "run_times": ["structure search with the learned potential PET-MAD and D3 (202 atoms): 526 s on 16 vCPUs (AMD EPYC).", "r²SCAN+rVV10 potentials and edges of a bulk crystal in our DFT code (8 atoms): 4 s on 16 vCPUs (AMD EPYC).", "HSE06 band edges of a bulk crystal in our DFT code (8 atoms): 5 s on 16 vCPUs (AMD EPYC).", "r²SCAN+rVV10 relaxation of a slab in our DFT code, 3 runs (90 to 202 atoms): 47 to 408 s each on 16 vCPUs (AMD EPYC, Intel Xeon).", "r²SCAN+rVV10 single point of a slab in our DFT code, 3 runs (90 to 202 atoms): 56 to 283 s each on 16 vCPUs (AMD EPYC, Intel Xeon)."]}